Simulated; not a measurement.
{"property": "nucleation of a metal on a surface: a small cluster, flat against heaped", "metal": "Au", "atoms": 4, "substrate": "monolayer MoTe₂", "series": ["Au clusters on monolayer MoTe₂, by the number of atoms", "Clusters of 4 atoms on monolayer MoTe₂, by the metal", "Clusters of 4 Au atoms, by the substrate"], "slab": "It's one free-standing layer. Its cell has 48 atoms.", "method": "Plane-wave PAW DFT, with a dipole correction, a 2×2 k-mesh and 0.03 eV of Gaussian smearing, from which the energies are extrapolated to none. r²SCAN+rVV10 (cutoff 450 eV) chose the structures. PBEsol (420 eV) and rev-vdW-DF2 (420 eV) relaxed those again wherever they give a value, with no wider search. Each of these has its own lattice constant. HSE06+D3(BJ) (420 eV) gives single points on r²SCAN+rVV10's structures. In the DFT code each final energy had a search for lower electronic states with collinear spins, which doesn't try every magnetic order. There is no spin–orbit, zero-point or thermal term, and no vibrations were calculated. The free atom is in each method's lowest state, which needn't be the real atom's.", "search": "The learned potentials PET-MAD-S v1.6.0 and PET-OMat-S v1.0.0 (with D3) and a third one relaxed 470 random, grown and altered starts, and any that split or came within 4.3 Å of its periodic image was dropped. r²SCAN+rVV10 at 450 eV on a 1×1 k-mesh shifted off Γ began to relax 18 of their low structures, and went on with 6, of which 3 had the full settings. A potential also chose some of the relaxations' steps, but every structure here ends on DFT's own forces (at most 0.06 eV/Å, or 0.08 in the other relaxed methods).", "definitions": "A cluster is heaped if an atom sits on top of others, or stands over 1.2 Å above one and clearly further from the slab, so an upright one counts. Any other is called flat, and can be tilted, puckered or even three-dimensional. Either may be a saddle. One under which a bond of the slab has parted counts apart, as reacted. Reactions, alloying and defects weren't searched for. But for their difference, the energies are of the lower of flat and heaped, and a positive binding is a gain.", "known_errors": "This method missed our own marks against measurements. In r²SCAN+rVV10, dimers' binding on metals had a median error of 47% (0.09 eV; always guessing the measured median gives 34%), too strong in 6 of 14, with the right sign in 10 of 11 changes over 0.1 eV. Lone atoms' binding, nearly all on metals, had a median error of 26% (0.53 eV; always guessing the measured median gives 15%), too strong in 21 of 26, with the right sign in 48 of 62 changes over 0.1 eV. Whether the flat cluster of six is the lower gave the observed wetting in 50 of 59 pairs, and wrongly said 'wets' in 9 and 'does not wet' in 0, while guessing that metals alone are wetted gets 50. No nitride, silica or passivated face was among these. A search of twice the effort from another seed, on 25 random pairs of this sort, ended over 0.1 eV lower for 8 of 129 structures and as much higher for 1 (by at most 1.2 eV, or 11% of that one's binding against free atoms). It found 6 forms that the first hadn't, and missed 3. With a denser mesh (and a metal one layer thicker) or a wider sheet, the binding per atom of 12 clusters of four against free atoms moved by at most 0.09 eV (2%). Heaped less flat moved by at most 0.11 eV (10% of its mean size), but for one case whose new search missed the lowest heap, by 2.0 eV.", "note": "Its flat form's atoms differ in height by 1.2 Å, so that form isn't a level layer.", "energies_eV": {"heaped less flat, for the whole cluster (positive if flat is lower)": {"r²SCAN+rVV10": -0.27, "PBEsol": -0.25, "rev-vdW-DF2": -0.29, "HSE06+D3(BJ)": -0.11}, "binding per atom, against lone adatoms": {"r²SCAN+rVV10": 1.01, "PBEsol": 0.93, "rev-vdW-DF2": 0.91, "HSE06+D3(BJ)": 0.88}, "binding of the last atom, against a lone adatom": {"r²SCAN+rVV10": 1.66, "PBEsol": 1.53, "rev-vdW-DF2": 1.53}, "energy per atom over the bulk metal": {"r²SCAN+rVV10": 1.42, "PBEsol": 1.32, "rev-vdW-DF2": 1.19}, "binding per atom, against free atoms": {"r²SCAN+rVV10": 2.4, "PBEsol": 2.42, "rev-vdW-DF2": 2.18, "HSE06+D3(BJ)": 2.26}, "binding against two clusters, of 2 and 2 atoms": {"r²SCAN+rVV10": 1.4, "PBEsol": 1.34, "rev-vdW-DF2": 1.14, "HSE06+D3(BJ)": 1.19}}, "agreement_on_the_sign": {"heaped less flat, for the whole cluster (positive if flat is lower)": "all 4 methods agree", "binding per atom, against lone adatoms": "all 4 methods agree"}, "structures_in_r²SCAN+rVV10": {"surface_cell_ang": [[14.16, 0.0], [7.08, 12.26]], "flat": {"shape": "three-dimensional", "raised_atoms": 0, "distances_between_neighbours_ang": [2.57, 2.63, 2.66, 2.67], "each_atom's_nearest_in_the_slab_ang": ["Te 2.75", "Te 3.49", "Te 2.57", "Te 2.70"], "heights_over_the_clean_slab's_highest_atom_but_H_ang": [2.52, 3.47, 2.28, 2.39], "largest_move_of_a_slab_atom_but_H_ang": 0.09, "bader_charge_e": -0.54, "atoms'_Hirshfeld_moments_muB": [0.0, 0.0, 0.0, 0.0], "moment_of_the_cell_muB": 0.0, "highest_filled_and_lowest_empty_level_on_the_mesh_from_the_vacuum_eV": [-5.25, -4.38], "binding_within_the_cluster_lifted_off_and_frozen_eV": 6.27, "binding_of_that_frozen_cluster_to_the_slab_eV": 3.06, "distance_to_its_periodic_image_ang": 9.4, "atoms_from_its_middle_ang": ["Au -1.72 1.45 -0.14", "Au -0.15 -0.49 0.80", "Au 0.93 1.59 -0.38", "Au 0.93 -2.55 -0.28"], "nearest_slab_atoms_ang": ["Te 1.48 2.46 -2.74", "Te 1.45 -3.67 -2.68", "Te -2.12 2.46 -2.67", "Te -0.34 -0.62 -2.68"]}, "heaped": {"shape": "planar", "raised_atoms": 2, "distances_between_neighbours_ang": [2.52, 2.57, 2.62, 2.71], "each_atom's_nearest_in_the_slab_ang": ["Te 2.53", "Te 2.64", "Te 4.06", "Te 5.09"], "heights_over_the_clean_slab's_highest_atom_but_H_ang": [2.38, 2.27, 3.67, 4.95], "largest_move_of_a_slab_atom_but_H_ang": 0.12, "bader_charge_e": -0.52, "atoms'_Hirshfeld_moments_muB": [0.0, 0.0, 0.0, 0.0], "moment_of_the_cell_muB": 0.0, "highest_filled_and_lowest_empty_level_on_the_mesh_from_the_vacuum_eV": [-5.52, -4.24], "binding_within_the_cluster_lifted_off_and_frozen_eV": 6.61, "binding_of_that_frozen_cluster_to_the_slab_eV": 2.98, "distance_to_its_periodic_image_ang": 10.5, "atoms_from_its_middle_ang": ["Au -1.50 -0.88 -0.94", "Au 2.38 1.37 -1.05", "Au 0.56 0.32 0.35", "Au -1.43 -0.81 1.63"], "nearest_slab_atoms_ang": ["Te -1.82 -1.06 -3.44", "Te 3.50 2.01 -3.36", "Te -0.06 2.00 -3.29", "Te 1.72 -1.07 -3.29"]}}, "states_in_HSE06+D3(BJ)": {"flat": {"moment_of_the_cell_muB": 0.0, "highest_filled_and_lowest_empty_level_on_the_mesh_from_the_vacuum_eV": [-5.25, -4.12]}, "heaped": {"moment_of_the_cell_muB": 0.0, "highest_filled_and_lowest_empty_level_on_the_mesh_from_the_vacuum_eV": [-5.53, -4.01]}, "clean slab": {"band_edges_from_the_vacuum_on_a_3x3_mesh_through_Gamma_eV": [-5.21, -3.7]}, "D3's_part_of_heaped_less_flat_which_can_jump_with_coordination_eV": 0.39}, "lone_adatom": {"binding_against_the_free_atom_eV": {"r²SCAN+rVV10": 1.39, "PBEsol": 1.49, "rev-vdW-DF2": 1.27, "HSE06+D3(BJ)": 1.38}, "in_r²SCAN+rVV10": {"each_atom's_nearest_in_the_slab_ang": ["Te 2.87, Te 2.87, Te 2.87"], "heights_over_the_clean_slab's_highest_atom_but_H_ang": [2.01], "largest_move_of_a_slab_atom_but_H_ang": 0.03, "bader_charge_e": -0.23, "atoms'_Hirshfeld_moments_muB": [0.4], "moment_of_the_cell_muB": 1.0, "highest_filled_and_lowest_empty_level_on_the_mesh_from_the_vacuum_eV": [-4.78, -4.42]}}, "free_atom's_unpaired_electrons": {"r²SCAN+rVV10": 1.0, "PBEsol": 1.0, "rev-vdW-DF2": 1.0, "HSE06+D3(BJ)": 1.0}, "bulk_metal_cohesive_energy_eV": {"r²SCAN+rVV10": 3.82, "PBEsol": 3.73, "rev-vdW-DF2": 3.37}, "clean_slab_in_r²SCAN+rVV10": {"band_edges_from_the_vacuum_on_a_3x3_mesh_through_Gamma_eV": [-5.07, -3.9]}, "other_runs": "Those of the lone adatom, the clean slab and the other references are in this pair's record of two atoms, and each smaller cluster's in its own.", "run_times": ["relaxations with a learned potential, and not DFT, 5 runs (52 atoms): 1 to 11 s each on one shared H100.", "search for a cluster's structures on the learned potential PET-MAD-S v1.6.0 (52 atoms): 109 s on 8 vCPUs (Intel Xeon).", "search for a cluster's structures on the learned potential PET-OMat-S v1.0.0 (52 atoms): 167 s on 8 vCPUs (AMD EPYC).", "r²SCAN+rVV10 points of a first look at a cluster, in the DFT code, 9 runs (52 atoms): 122 to 224 s each on 8 vCPUs (AMD EPYC, AMD EPYC 9755).", "r²SCAN+rVV10 points of a first look at a cluster (first steps chosen on PET-OMat-S v1.0.0, corrected to them), in the DFT code, 6 runs (52 atoms): 141 to 285 s each on 8 vCPUs (AMD EPYC, AMD EPYC 9755, Intel Xeon).", "r²SCAN+rVV10 points of a first look at a cluster (first steps chosen on PET-MAD-S v1.6.0, corrected to them), in the DFT code, 3 runs (52 atoms): 136 to 270 s each on 8 vCPUs (AMD EPYC, AMD EPYC 9755, Intel Xeon).", "r²SCAN+rVV10 points that relax a cluster (first steps chosen on PET-OMat-S v1.0.0, corrected to them), in the DFT code (52 atoms): 36 s on 8 vCPUs (AMD EPYC).", "r²SCAN+rVV10 points that relax a cluster, with the search for lower states (first steps chosen on PET-OMat-S v1.0.0, corrected to them), in the DFT code (52 atoms): 431 s on 16 vCPUs (AMD EPYC).", "r²SCAN+rVV10 points that relax a cluster, with the search for lower states, in the DFT code (52 atoms): 387 s on 16 vCPUs (AMD EPYC).", "r²SCAN+rVV10 points that relax a cluster, with the search for lower states (first steps chosen on PET-MAD-S v1.6.0, corrected to them), in the DFT code (52 atoms): 983 s on 16 vCPUs (Intel Xeon).", "PBEsol points that relax a cluster, with the search for lower states (first steps chosen on PET-OMat-S v1.0.0, corrected to them), in the DFT code (52 atoms): 119 s on 16 vCPUs (AMD EPYC).", "rev-vdW-DF2 points that relax a cluster, with the search for lower states (first steps chosen on PET-OMat-S v1.0.0, corrected to them), in the DFT code (52 atoms): 232 s on 16 vCPUs (AMD EPYC).", "HSE06+D3(BJ) single point of a cluster on its slab, with the search for lower states, in the DFT code, 2 runs (52 atoms): 59 s each on one H100.", "r²SCAN+rVV10 single points of a cluster lifted off its slab, with the search for lower states, in the DFT code, 2 runs (4 atoms): 51 to 53 s each on 8 vCPUs (AMD EPYC).", "PBEsol points that relax a cluster, with the search for lower states, in the DFT code (52 atoms): 473 s on 16 vCPUs (Intel Xeon).", "rev-vdW-DF2 points that relax a cluster, with the search for lower states, in the DFT code (52 atoms): 114 s on 16 vCPUs (AMD EPYC)."]}